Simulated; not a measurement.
{"series": "Pairs of Zn on a site of Cu with a defect on a site of O in cuprite Cu2O, at the charge +1", "what_changes": "the partner", "about": "These values are gathered from the members' own records, and the series may have further members that aren't given here. A pair of members is compared in the methods that have both. The methods disagree on it if two put it in opposite orders, each by more than any stated margin, and it's otherwise too close to tell if one is within that margin. Signs are counted likewise. A percentage is null where the mean size is within the margin. Agreement between methods doesn't show that they're right.", "quantities": [{"quantity": "the relaxation volume with the Fermi level tied to the conduction band's edge, in Å³", "methods_and_checks": ["Plane-wave PAW DFT, from supercells' stresses, with each method on its own lattice. Against measurements, and as a share of their mean size, HSE06 missed the volumes of 12 dopants in Si, Ge, GaAs and diamond by 20% on average, the pressure shifts of 16 levels in Si, Ge, GaAs and InP by 19%, and the traceless dipoles of 6 defects in Si and diamond by 26%, with every clear sign right. Most of those levels' shifts are largely the band's own. No other host was checked, and so no oxide or nitride."], "members": [{"member": "Cl on a site of O", "HSE06": 25.3, "DD-r²SCAN": 21.8, "r²SCAN": 17.9, "HSEsol": 22.6}, {"member": "a vacancy of O", "HSE06": -12.1, "DD-r²SCAN": -13.5, "r²SCAN": -14.5}], "agreement": {"margin": 0.7, "all methods": {"on_each_member's_sign": {"agree": 2, "disagree": 0}, "on_each_pair's_order": {"agree": 1, "disagree": 0}}, "DD-r²SCAN against HSE06": {"on_each_member's_sign": {"agree": 2, "disagree": 0}, "on_each_pair's_order": {"agree": 1, "disagree": 0}, "mean_difference": -2.45, "mean_absolute_difference_as_percent_of_the_mean_size": 13.1, "mean_absolute_difference_in_changes_between_members_as_percent_of_their_mean_size": 5.6}, "r²SCAN against HSE06": {"on_each_member's_sign": {"agree": 2, "disagree": 0}, "on_each_pair's_order": {"agree": 1, "disagree": 0}, "mean_difference": -4.9, "mean_absolute_difference_as_percent_of_the_mean_size": 26.2, "mean_absolute_difference_in_changes_between_members_as_percent_of_their_mean_size": 13.4}}}]}